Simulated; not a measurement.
{"material": "amorphous As₂₂Si₁₉S₅₉", "family": "chalcogenide glasses", "design": {"Ge": 0, "As": 22, "Sb": 0, "Si": 19, "Ga": 0, "chalcogens": {"S": 100}}, "nominal_atomic_percent": {"As": 22, "Si": 19, "S": 59.0}, "method": "One small cell of this glass, which a learned potential quenched from the melt. r²SCAN-D3 in the DFT code relaxed the atoms without spin, in a cell whose volume the potential had set, and HSE06 was run on the result. A gap lies between a cell's highest filled and lowest empty levels at Γ. The gap without tail states leaves about four orbitals per hundred atoms out of each band. The formation energy is from the elements' crystals, with no correction. The quench is many orders of magnitude faster than any real melt's, and the glass has no hydrogen or pores, so a deposited film may be denser or lighter. This composition may crystallise or unmix when it is really melted. In tests r²SCAN-D3 lowered the potential's resting cells by 20 to 75 meV/atom, so the potential's structures are approximate.", "check_against_measurements": "None of these values has been checked against measurements.", "atoms_in_the_cell": {"As": 18, "S": 49, "Si": 16}, "shows_crystalline_order": false, "formation_energy_ev_per_atom": -0.402, "r2scan_gap_ev": 2.144, "r2scan_gap_without_tail_states_ev": 2.585, "hse06_gap_ev": 2.69, "hse06_gap_without_tail_states_ev": 3.208, "relaxation": {"converged": true, "steps": 15, "energy_change_ev": -1.061, "largest_force_left_ev_per_angstrom": 0.051}, "structure_from_the_learned_potential": {"cubic_cell_side_angstrom": 13.601, "positions_angstrom": {"As": [[13.038, 0.634, 6.991], [2.427, 9.354, 8.914], [3.672, 9.42, 3.912], [13.46, 7.07, 4.213], [13.115, 7.672, 6.655], [8.798, 1.769, 9.704], [0.06, 4.71, 10.782], [11.335, 0.028, 11.844], [12.234, 10.305, 13.022], [5.877, 0.271, 7.96], [0.781, 4.065, 13.145], [13.437, 13.438, 9.377], [4.862, 8.719, 12.135], [2.865, 3.413, 11.895], [2.727, 6.963, 6.624], [1.494, 9.139, 6.596], [11.234, 5.971, 3.879], [11.122, 12.436, 9.641]], "S": [[11.085, 5.148, 5.971], [5.881, 1.356, 11.781], [6.816, 3.684, 0.558], [0.809, 5.909, 7.242], [3.599, 7.436, 8.653], [3.917, 0.981, 8.962], [9.528, 2.708, 2.523], [0.679, 9.314, 13.229], [7.03, 2.168, 8.362], [3.847, 2.106, 1.229], [10.073, 2.058, 5.796], [6.741, 12.5, 9.539], [3.89, 11.965, 11.393], [6.061, 9.359, 10.337], [9.876, 3.566, 8.784], [1.56, 0.715, 6.203], [0.771, 6.882, 10.767], [4.476, 0.131, 4.218], [8.858, 4.961, 11.96], [2.866, 3.224, 4.27], [1.405, 6.061, 0.404], [11.715, 6.865, 13.161], [6.274, 2.961, 3.912], [12.923, 8.964, 3.131], [12.62, 1.501, 10.672], [1.935, 3.816, 9.881], [9.857, 7.677, 4.46], [9.943, 10.47, 2.359], [3.269, 8.819, 1.757], [13.076, 12.377, 12.637], [1.276, 0.44, 2.722], [13.015, 2.834, 7.474], [6.117, 9.96, 13.562], [10.98, 10.807, 5.418], [7.59, 6.367, 9.365], [9.931, 0.277, 8.404], [8.856, 8.439, 11.981], [6.934, 0.556, 1.393], [3.923, 10.883, 8.073], [2.178, 11.133, 4.09], [5.854, 6.663, 12.5], [13.081, 2.973, 3.977], [8.468, 13.158, 4.215], [11.537, 13.554, 3.261], [3.703, 12.279, 1.079], [5.614, 10.456, 3.356], [11.904, 9.563, 10.883], [2.367, 1.19, 12.006], [11.0, 6.585, 9.66]], "Si": [[5.733, 1.87, 0.227], [2.975, 12.768, 3.04], [11.892, 3.205, 5.744], [4.067, 0.457, 11.012], [9.892, 1.117, 3.911], [7.698, 6.702, 11.479], [10.209, 11.992, 3.816], [1.266, 1.795, 4.381], [0.191, 7.305, 12.767], [5.104, 11.166, 9.817], [7.45, 2.466, 2.187], [10.84, 7.802, 11.424], [10.97, 9.35, 3.854], [4.669, 10.393, 1.451], [4.401, 2.07, 3.329], [9.338, 5.247, 9.913]]}}, "structure_relaxed_by_dft": {"cubic_cell_side_angstrom": 13.601, "positions_angstrom": {"As": [[13.033, 0.832, 7.041], [2.554, 9.058, 8.613], [4.022, 9.784, 4.277], [13.538, 7.303, 4.018], [13.234, 7.714, 6.474], [8.745, 1.733, 9.821], [13.562, 4.733, 10.593], [11.418, 13.331, 11.761], [12.482, 10.166, 12.925], [5.697, 0.179, 8.105], [0.553, 3.965, 12.969], [13.494, 13.578, 9.352], [4.913, 8.816, 12.602], [2.671, 3.305, 11.815], [2.842, 6.563, 6.395], [1.83, 8.821, 6.238], [11.475, 5.904, 3.629], [11.266, 12.369, 9.44]], "S": [[11.15, 5.404, 5.834], [5.729, 1.1, 11.884], [7.03, 3.384, 0.385], [0.74, 5.795, 6.946], [3.845, 7.219, 8.309], [3.769, 0.869, 9.144], [9.592, 2.41, 2.394], [0.954, 9.22, 13.129], [7.043, 1.999, 8.362], [3.878, 2.306, 1.225], [10.009, 2.214, 5.817], [6.609, 12.284, 9.556], [3.57, 11.776, 11.385], [5.616, 9.149, 10.477], [9.767, 3.612, 8.95], [1.612, 1.065, 6.359], [0.879, 6.817, 10.655], [4.485, 0.424, 4.248], [9.012, 5.132, 12.14], [2.855, 3.485, 4.186], [1.295, 5.869, 0.36], [11.811, 6.932, 13.006], [6.363, 3.155, 3.806], [12.862, 9.171, 2.977], [12.519, 1.459, 10.793], [1.704, 3.553, 9.771], [9.836, 7.439, 3.431], [9.837, 10.689, 2.195], [3.625, 8.959, 2.173], [13.309, 12.209, 12.427], [1.267, 0.582, 2.81], [12.748, 2.979, 7.633], [6.216, 10.329, 0.092], [10.539, 10.435, 5.351], [7.381, 6.322, 9.631], [9.774, 0.188, 8.506], [8.93, 8.583, 11.942], [6.794, 0.388, 1.588], [3.969, 10.759, 7.968], [2.397, 11.389, 4.434], [6.014, 6.838, 12.913], [13.056, 3.004, 4.063], [8.433, 13.202, 4.423], [11.577, 13.416, 3.606], [3.596, 12.335, 1.201], [5.857, 10.923, 3.522], [11.993, 9.563, 10.761], [2.189, 1.092, 12.178], [10.849, 6.67, 9.534]], "Si": [[5.713, 1.703, 0.305], [2.996, 12.97, 3.156], [11.812, 3.373, 5.79], [3.862, 0.296, 11.187], [9.935, 1.084, 4.051], [7.746, 6.81, 11.689], [10.07, 11.936, 3.913], [1.333, 1.961, 4.457], [0.319, 7.24, 12.651], [4.883, 11.064, 9.861], [7.496, 2.324, 2.163], [10.846, 7.857, 11.303], [10.811, 9.32, 3.522], [4.843, 10.646, 1.682], [4.436, 2.327, 3.303], [9.226, 5.328, 10.027]]}}, "run_times": ["a learned potential's quench at 0.5 K/ps in LAMMPS, 4 melts to a run, 4 runs (400 atoms): 4,292 to 5,902 s each on 4 vCPUs (AMD EPYC, Intel Xeon).", "a learned potential's quench of 6 small cells in LAMMPS (80 atoms): 232 s on 4 vCPUs (AMD EPYC).", "r²SCAN-D3 relaxation, 6 runs (80 to 83 atoms): 85 to 315 s each on 16 vCPUs (AMD EPYC, Intel Xeon).", "r²SCAN-D3 single point, 6 runs (80 to 83 atoms): 12 to 29 s each on 16 vCPUs (Intel Xeon).", "HSE06 single point, 6 runs (80 to 83 atoms): 17 to 36 s each on 16 vCPUs (AMD EPYC, Intel Xeon)."]}